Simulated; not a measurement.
{"series": "A free film of a compound in the phase polar orthorhombic (Pca2₁) with (111) faces, 4 layers of cations thick, at its crystal's own lattice, with 4 × (H2O taken up) on each face of the cell, with 1 × (H⁺ taken off on the polarisation's positive face and H⁺ added on its negative one) in the cell", "what_changes": "the compound", "about": "These values are gathered from the members' own records, and the series may have further members that aren't given here. A pair of members is compared in the methods that have both. The methods disagree on it if two put it in opposite orders, each by more than any stated margin, and it's otherwise too close to tell if one is within that margin. Signs are counted likewise. A percentage is null where the mean size is within the margin. Agreement between methods doesn't show that they're right.", "quantities": [{"quantity": "the mean surface energy of its two faces, against free H2O at 0 K, in J/m²", "methods_and_checks": ["Single points, in VASP unless another code is named, on r²SCAN+rVV10 structures that the learned potential PET-MAD searched, at 0 K with static nuclei. One-shot HSE06 is HSE06's energy and levels on r²SCAN+rVV10's orbitals, without self-consistency. It hasn't been checked against measurements. A search with twice the effort, from another seed, found a lower form, by over 0.02 J/m², in 3 of 34 films with an ending or moved ions that keep their phase. The largest gain was 0.09 J/m², or 8% of their mean surface energy. The records give the forms so found, but a film with no such start may have missed as much."], "members": [{"member": "HfO2", "note": "The first empty level of the film lies so near the vacuum's that it may be a state of the vacuum. Some of its molecules are on no cation, and its levels depend on how those are turned, so they aren't compared.", "r²SCAN+rVV10": -0.295, "r²SCAN": -0.324, "PBEsol": -0.397, "LDA": -0.744, "one-shot HSE06": -0.185}, {"member": "ZrO2", "note": "Some of its molecules are on no cation, and its levels depend on how those are turned, so they aren't compared.", "r²SCAN+rVV10": -0.319, "r²SCAN": -0.337, "PBEsol": -0.398, "LDA": -0.733, "one-shot HSE06": -0.18}, {"member": "Hf0.5Zr0.5O2", "note": "Some of its molecules are on no cation, and its levels depend on how those are turned, so they aren't compared.", "r²SCAN+rVV10": -0.308, "r²SCAN": -0.329, "PBEsol": -0.398, "LDA": -0.738, "one-shot HSE06": -0.172}], "agreement": {"margin": 0.02, "all methods": {"on_each_member's_sign": {"agree": 3, "disagree": 0}, "on_each_pair's_order": {"agree": 0, "disagree": 0, "too_close_to_tell": 3}}, "r²SCAN against r²SCAN+rVV10": {"on_each_member's_sign": {"agree": 3, "disagree": 0}, "on_each_pair's_order": {"agree": 0, "disagree": 0, "too_close_to_tell": 3}, "mean_difference": -0.0227, "mean_absolute_difference_as_percent_of_the_mean_size": 7.4, "mean_absolute_difference_in_changes_between_members_as_percent_of_their_mean_size": null}, "PBEsol against r²SCAN+rVV10": {"on_each_member's_sign": {"agree": 3, "disagree": 0}, "on_each_pair's_order": {"agree": 0, "disagree": 0, "too_close_to_tell": 3}, "mean_difference": -0.0903, "mean_absolute_difference_as_percent_of_the_mean_size": 29.4, "mean_absolute_difference_in_changes_between_members_as_percent_of_their_mean_size": null}, "LDA against r²SCAN+rVV10": {"on_each_member's_sign": {"agree": 3, "disagree": 0}, "on_each_pair's_order": {"agree": 0, "disagree": 0, "too_close_to_tell": 3}, "mean_difference": -0.431, "mean_absolute_difference_as_percent_of_the_mean_size": 140.2, "mean_absolute_difference_in_changes_between_members_as_percent_of_their_mean_size": null}, "one-shot HSE06 against r²SCAN+rVV10": {"on_each_member's_sign": {"agree": 3, "disagree": 0}, "on_each_pair's_order": {"agree": 0, "disagree": 0, "too_close_to_tell": 3}, "mean_difference": 0.128, "mean_absolute_difference_as_percent_of_the_mean_size": 41.8, "mean_absolute_difference_in_changes_between_members_as_percent_of_their_mean_size": null}}}, {"quantity": "the film's energy over the compound's usual crystal, against free H2O at 0 K, in meV per cation", "methods_and_checks": ["Single points, in VASP unless another code is named, on r²SCAN+rVV10 structures that the learned potential PET-MAD searched, at 0 K with static nuclei. One-shot HSE06 is HSE06's energy and levels on r²SCAN+rVV10's orbitals, without self-consistency. It hasn't been checked against measurements. A search with twice the effort, from another seed, found a lower form, by over 0.02 J/m², in 3 of 34 films with an ending or moved ions that keep their phase. The largest gain was 0.09 J/m², or 8% of their mean surface energy. The records give the forms so found, but a film with no such start may have missed as much."], "members": [{"member": "HfO2", "note": "The first empty level of the film lies so near the vacuum's that it may be a state of the vacuum. Some of its molecules are on no cation, and its levels depend on how those are turned, so they aren't compared.", "r²SCAN+rVV10": -58.6, "r²SCAN": -51.8, "PBEsol": -79.0, "LDA": -212.3, "one-shot HSE06": 6.9}, {"member": "ZrO2", "note": "Some of its molecules are on no cation, and its levels depend on how those are turned, so they aren't compared.", "r²SCAN+rVV10": -79.1, "r²SCAN": -70.4, "PBEsol": -89.9, "LDA": -221.7, "one-shot HSE06": -1.9}, {"member": "Hf0.5Zr0.5O2", "note": "Some of its molecules are on no cation, and its levels depend on how those are turned, so they aren't compared.", "r²SCAN+rVV10": -70.4, "r²SCAN": -62.0, "PBEsol": -85.7, "LDA": -218.1, "one-shot HSE06": 5.2}], "agreement": {"margin": 3.0, "all methods": {"on_each_member's_sign": {"agree": 0, "disagree": 2, "too_close_to_tell": 1}, "on_each_pair's_order": {"agree": 2, "disagree": 0, "too_close_to_tell": 1}}, "r²SCAN against r²SCAN+rVV10": {"on_each_member's_sign": {"agree": 3, "disagree": 0}, "on_each_pair's_order": {"agree": 3, "disagree": 0}, "mean_difference": 7.97, "mean_absolute_difference_as_percent_of_the_mean_size": 11.5, "mean_absolute_difference_in_changes_between_members_as_percent_of_their_mean_size": 9.3}, "PBEsol against r²SCAN+rVV10": {"on_each_member's_sign": {"agree": 3, "disagree": 0}, "on_each_pair's_order": {"agree": 3, "disagree": 0}, "mean_difference": -15.5, "mean_absolute_difference_as_percent_of_the_mean_size": 22.3, "mean_absolute_difference_in_changes_between_members_as_percent_of_their_mean_size": 46.8}, "LDA against r²SCAN+rVV10": {"on_each_member's_sign": {"agree": 3, "disagree": 0}, "on_each_pair's_order": {"agree": 3, "disagree": 0}, "mean_difference": -148.0, "mean_absolute_difference_as_percent_of_the_mean_size": 213.4, "mean_absolute_difference_in_changes_between_members_as_percent_of_their_mean_size": 54.1}, "one-shot HSE06 against r²SCAN+rVV10": {"on_each_member's_sign": {"agree": 0, "disagree": 2, "too_close_to_tell": 1}, "on_each_pair's_order": {"agree": 2, "disagree": 0, "too_close_to_tell": 1}, "mean_difference": 72.8, "mean_absolute_difference_as_percent_of_the_mean_size": 104.9, "mean_absolute_difference_in_changes_between_members_as_percent_of_their_mean_size": 57.1}}}, {"quantity": "the energy of the change from the bare film, against free H2O at 0 K, in eV for the whole cell", "methods_and_checks": ["Single points, in VASP unless another code is named, on r²SCAN+rVV10 structures that the learned potential PET-MAD searched, at 0 K with static nuclei. One-shot HSE06 is HSE06's energy and levels on r²SCAN+rVV10's orbitals, without self-consistency. It hasn't been checked against measurements. A search with twice the effort, from another seed, found a lower form, by over 0.02 J/m², in 3 of 34 films with an ending or moved ions that keep their phase. The largest gain was 0.09 J/m², or 8% of their mean surface energy. The records give the forms so found, but a film with no such start may have missed as much."], "members": [{"member": "HfO2", "note": "The first empty level of the film lies so near the vacuum's that it may be a state of the vacuum. Some of its molecules are on no cation, and its levels depend on how those are turned, so they aren't compared.", "r²SCAN+rVV10": -11.315, "r²SCAN": -10.032, "PBEsol": -9.995, "LDA": -13.327, "one-shot HSE06": -8.466}, {"member": "ZrO2", "note": "Some of its molecules are on no cation, and its levels depend on how those are turned, so they aren't compared.", "r²SCAN+rVV10": -10.712, "r²SCAN": -9.461, "PBEsol": -9.481, "LDA": -12.778, "one-shot HSE06": -7.991}, {"member": "Hf0.5Zr0.5O2", "note": "Some of its molecules are on no cation, and its levels depend on how those are turned, so they aren't compared.", "r²SCAN+rVV10": -10.98, "r²SCAN": -9.709, "PBEsol": -9.743, "LDA": -13.037, "one-shot HSE06": -8.164}], "agreement": {"margin": 0.03, "all methods": {"on_each_member's_sign": {"agree": 3, "disagree": 0}, "on_each_pair's_order": {"agree": 3, "disagree": 0}}, "r²SCAN against r²SCAN+rVV10": {"on_each_member's_sign": {"agree": 3, "disagree": 0}, "on_each_pair's_order": {"agree": 3, "disagree": 0}, "mean_difference": 1.27, "mean_absolute_difference_as_percent_of_the_mean_size": 11.5, "mean_absolute_difference_in_changes_between_members_as_percent_of_their_mean_size": 5.3}, "PBEsol against r²SCAN+rVV10": {"on_each_member's_sign": {"agree": 3, "disagree": 0}, "on_each_pair's_order": {"agree": 3, "disagree": 0}, "mean_difference": 1.26, "mean_absolute_difference_as_percent_of_the_mean_size": 11.5, "mean_absolute_difference_in_changes_between_members_as_percent_of_their_mean_size": 14.8}, "LDA against r²SCAN+rVV10": {"on_each_member's_sign": {"agree": 3, "disagree": 0}, "on_each_pair's_order": {"agree": 3, "disagree": 0}, "mean_difference": -2.05, "mean_absolute_difference_as_percent_of_the_mean_size": 18.6, "mean_absolute_difference_in_changes_between_members_as_percent_of_their_mean_size": 9.0}, "one-shot HSE06 against r²SCAN+rVV10": {"on_each_member's_sign": {"agree": 3, "disagree": 0}, "on_each_pair's_order": {"agree": 3, "disagree": 0}, "mean_difference": 2.8, "mean_absolute_difference_as_percent_of_the_mean_size": 25.4, "mean_absolute_difference_in_changes_between_members_as_percent_of_their_mean_size": 21.2}}}, {"quantity": "the mean surface stress, in N/m", "methods_and_checks": ["Single points, in VASP unless another code is named, on r²SCAN+rVV10 structures that the learned potential PET-MAD searched, at 0 K with static nuclei. One-shot HSE06 is HSE06's energy and levels on r²SCAN+rVV10's orbitals, without self-consistency. It hasn't been checked against measurements. A search with twice the effort, from another seed, found a lower form, by over 0.02 J/m², in 3 of 34 films with an ending or moved ions that keep their phase. The largest gain was 0.09 J/m², or 8% of their mean surface energy. The records give the forms so found, but a film with no such start may have missed as much."], "members": [{"member": "HfO2", "note": "The first empty level of the film lies so near the vacuum's that it may be a state of the vacuum. Some of its molecules are on no cation, and its levels depend on how those are turned, so they aren't compared.", "r²SCAN+rVV10": 0.11}, {"member": "ZrO2", "note": "Some of its molecules are on no cation, and its levels depend on how those are turned, so they aren't compared.", "r²SCAN+rVV10": 0.85}, {"member": "Hf0.5Zr0.5O2", "note": "Some of its molecules are on no cation, and its levels depend on how those are turned, so they aren't compared.", "r²SCAN+rVV10": 0.93}]}, {"quantity": "the polar shift in the film's middle, as a percentage of the crystal's", "methods_and_checks": ["Single points, in VASP unless another code is named, on r²SCAN+rVV10 structures that the learned potential PET-MAD searched, at 0 K with static nuclei. One-shot HSE06 is HSE06's energy and levels on r²SCAN+rVV10's orbitals, without self-consistency. It hasn't been checked against measurements. A search with twice the effort, from another seed, found a lower form, by over 0.02 J/m², in 3 of 34 films with an ending or moved ions that keep their phase. The largest gain was 0.09 J/m², or 8% of their mean surface energy. The records give the forms so found, but a film with no such start may have missed as much. With hydrogen on the faces, the levels depend on which of several nearly tied arrangements is lowest. In 33 of our first 94 watered films with several forms, those within 0.1 eV of each other differed by over 0.5 eV in the vacuum's step, and by up to 1.9 eV, or 30% of an ionisation energy."], "members": [{"member": "HfO2", "note": "The first empty level of the film lies so near the vacuum's that it may be a state of the vacuum. Some of its molecules are on no cation, and its levels depend on how those are turned, so they aren't compared.", "r²SCAN+rVV10": 103.0}, {"member": "ZrO2", "note": "Some of its molecules are on no cation, and its levels depend on how those are turned, so they aren't compared.", "r²SCAN+rVV10": 108.0}, {"member": "Hf0.5Zr0.5O2", "note": "Some of its molecules are on no cation, and its levels depend on how those are turned, so they aren't compared.", "r²SCAN+rVV10": 109.0}]}]}